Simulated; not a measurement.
{"series": "Thermal ALD on Ni₂Al₃(10-11) with Al(C2H5)3", "what_changes": "the metal's precursor", "about": "These values are gathered from the members' own records, and the series may have further members that aren't given here. A pair of members is compared in the methods that have both. The methods disagree on it if two put it in opposite orders, each by more than any stated margin, and it's otherwise too close to tell if one is within that margin. Signs are counted likewise. A percentage is null where the mean size is within the margin. Agreement between methods doesn't show that they're right.", "quantities": [{"quantity": "the lowest temperature at which the film grows, limited or not, in K", "methods_and_checks": ["Our own mean-field simulations of thermal ALD on one face of the film, every 25 °C from 50 to 650 °C, with rate constants from plane-wave DFT: rev-vdW-DF2's structures and vibrations, and each functional's single points. Doses are 10 Pa of the precursor for 2 s and 100 Pa of each co-reactant for 10 s. optB88-vdW is close kin to rev-vdW-DF2, and RPBE has no dispersion, which can give a molecule a false barrier to landing. The model has only the film's own surface and buries free carbon only where a quantity says so, so it can miss the decomposition that ends a real window. It assumes that by-products never return, so that an uphill cycle can run, that a dose of Si or B limits itself, and that just one layer of a compound film can react in a cycle, and mixes freely. It also assumes that H and a co-reactant's own species don't crowd the precursor's, though in DFT's layers they do. Many windows rest on that, so a note gives rev-vdW-DF2's value with shared crowding where it differs. Each cycle has its own list of steps, whose choice can change a carbon-bearing precursor's growth hundreds of times, and decide whether there is any. A full layer can jam, since a step's products need their whole size in it, which can give a false lack of growth. Growth can be very sensitive to those sizes: making one residue 7% smaller cut one cycle's a hundredfold, and giving fragments that differ only in H their own sizes, in place of one, moved some onsets by over 200 K, in several functionals alike. Growth counts as the film's where it's near its composition, the precursor doesn't go on depositing with its residues, and no one foreign solid stays favoured, with over one atom a nm² of its foreign elements on the face, through all the doses (in unlimited growth, the precursor's) of the last cycle, or of most of the last ones where they swing. One usually is after some dose, so a real film may be impure. Growth doesn't count as self-limited where a longer dose of the precursor, or of a co-reactant with Al or Zn, was found to raise the deposit steeply, to several layers. All four functionals put every checked deposition from a halide, a carbonyl or RuO4 too far uphill, by about half of its enthalpy's mean size, so a lack of growth, or etching, may be false even where they agree. This model missed our pass mark against published processes (70% of each outcome right, and temperatures within 50 K, better than guessing their median and 75% in order). So did an earlier version, whose cases guided its changes. It ran at its own doses, on flat faces, and is fitted to no case, but wasn't built blind to any. Growth counted, self-limited or not, at any temperature that the paper tried, unless one foreign solid stayed favoured. The figures are rev-vdW-DF2's. Its new cases are too few for a pass. Of 6 processes that grew the metal, it grew it in 3, but all of those are just old cases with one more dose. In 6 that grew an oxide or a nitride, it grew no metal, but nothing else either. For 7 precursors, its temperatures of decomposition were a mean 219 K from the published ones (42% of the absolute temperature; +162 K with its sign), or 120 K (23%; +40 K) if their carbon can become graphite, against 85 K for guessing their median. Many of the published ones are only upper bounds, and one is disputed. On the old cases, which are no test of the changes, it grew the metal in 19 of the 24 that did (RPBE in 4, and rev-vdW-DF2 in 2 if every adsorbate crowds every other), and wrongly in 3 of the 11 that didn't. It was off by 78 K (16%; +58 K) in 18 lowest reported temperatures of growth, against 47 K for guessing, and by 267 K (50%; +255 K) in 8 of decomposition, or 126 K (24%; +37 K) with graphite, against 86 K. Temperatures outside 50 to 650 °C count as those ends, and without graphite 9 of the 15 precursors didn't decompose below 650 °C. Most of the processes that grew the metal burn the ligands of Ru, Rh or Ir, and none confirms the model's growth from a chloride, or of a silicide or an aluminide. The model also missed our pass mark on published processes for Co, Cu, Ni, Pt, W and four nitrides, with no silicide or aluminide among them. They were listed beforehand, but the model was then changed after runs on closely related cycles, and a few weren't calculated. In rev-vdW-DF2 it grew the metal in 13 of 15 that did (7 if every adsorbate crowds every other, and 4 in RPBE), though two of those were only a Cu precursor's own decomposition. The count stayed at 13 until more of nitrogen's steps were added, which made it 14, but that came after these results had been seen, so the gain is no test. It grew the metal in just 2 of 12 more that had been set aside as poorer tests. It grew a conducting nitride in 2 of 10 that did, and only from 450 °C. Of 28 that gave an oxide, another nitride or nothing, it wrongly grew the conductor in 11 (4 with that crowding), and nothing in 14. With O₂ or O₃ as the only co-reactant, all 12 processes of Co, Cu, Ni and W really gave oxides, but it gave the metal in 7. It was off by a mean 122 K (23% of the absolute temperature; +89 K with its sign) in 11 lowest reported temperatures of growth, most of all on the nitrides, against 79 K for guessing their median. In 11 temperatures of decomposition, many only bounds and none on Cu or Ni, it was off by 264 K (51%; +264 K), or 135 K (26%; +84 K) with graphite, against 66 K. Those figures count as 650 °C the 2 that didn't grow below that, and the 7 that didn't decompose (1 with graphite)."], "members": [{"member": "Ni(CH2CHCH2)2", "note": "None up to 923 K in rev-vdW-DF2, r²SCAN+rVV10, optB88-vdW and RPBE. The cycles already deposit from 673 K in rev-vdW-DF2 (solid C), 773 K in r²SCAN+rVV10 (solid C), 673 K in optB88-vdW (solid C) and 723 K in RPBE (solid C), and only the favouring of that solid keeps this from counting. How much of it would form wasn't calculated. Any metal from the precursor by itself grows at this compound face's rates, though it would soon cover the face, so such growth may be false. As the precursor lands, a ligand already lets go of much of its hold on the metal, so its binding includes that, and its first barriers aren't those of the whole molecule. Whether a search finds such a form is partly chance, and can make similar precursors' binding differ by over 2 eV. The precursor's carbon has no sink in the model's main runs, so any that stays shuts the face, and limits the growth by assumption. A lack of deposition by the precursor alone, or a window's upper end, is therefore no sign that it's stable. In the other limit, if its carbon can also become graphite with no barrier, which may be too easy, the precursor alone first goes on depositing at 375 °C in rev-vdW-DF2. Only bare C atoms and chains become graphite, so any other fragments can jam the face, and delay that by over 100 K. Near or below the simulated amounts of C*, DFT's layers rebuild the face or react, so their saturation is unsure, and a real face may go on reacting."}, {"member": "Ni(CH2CHCH2)Cp", "note": "None up to 923 K in rev-vdW-DF2, r²SCAN+rVV10, optB88-vdW and RPBE. Any metal from the precursor by itself grows at this compound face's rates, though it would soon cover the face, so such growth may be false. The precursor's carbon has no sink in the model's main runs, so any that stays shuts the face, and limits the growth by assumption. A lack of deposition by the precursor alone, or a window's upper end, is therefore no sign that it's stable. Only bare C atoms and chains become graphite, so any other fragments can jam the face, and delay that by over 100 K."}, {"member": "Ni(CO)4", "note": "None up to 923 K in rev-vdW-DF2, r²SCAN+rVV10, optB88-vdW and RPBE. How much of it would form wasn't calculated. Any metal from the precursor by itself grows at this compound face's rates, though it would soon cover the face, so such growth may be false. The precursor's carbon has no sink in the model's main runs, so any that stays shuts the face, and limits the growth by assumption. A lack of deposition by the precursor alone, or a window's upper end, is therefore no sign that it's stable. In the other limit, if its carbon can also become graphite with no barrier, which may be too easy, the precursor alone first goes on depositing at 75 °C in rev-vdW-DF2. Only bare C atoms and chains become graphite, so any other fragments can jam the face, and delay that by over 100 K."}, {"member": "Ni(EtCp)2", "note": "None up to 923 K in rev-vdW-DF2, r²SCAN+rVV10, optB88-vdW and RPBE. The precursor's carbon has no sink in the model's main runs, so any that stays shuts the face, and limits the growth by assumption. A lack of deposition by the precursor alone, or a window's upper end, is therefore no sign that it's stable. In the other limit, if its carbon can also become graphite with no barrier, which may be too easy, the precursor alone first goes on depositing at 400 °C in rev-vdW-DF2. Only bare C atoms and chains become graphite, so any other fragments can jam the face, and delay that by over 100 K."}, {"member": "Ni(Me-amd)2", "note": "None up to 923 K in rev-vdW-DF2, r²SCAN+rVV10, optB88-vdW and RPBE. The cycles already deposit from 698 K in rev-vdW-DF2 (solid C), 723 K in r²SCAN+rVV10 (solid C) and 723 K in optB88-vdW (solid C), and only the favouring of that solid keeps this from counting. How much of it would form wasn't calculated. Any metal from the precursor by itself grows at this compound face's rates, though it would soon cover the face, so such growth may be false. As the precursor lands, a ligand already lets go of much of its hold on the metal, so its binding includes that, and its first barriers aren't those of the whole molecule. Whether a search finds such a form is partly chance, and can make similar precursors' binding differ by over 2 eV. The precursor's carbon has no sink in the model's main runs, so any that stays shuts the face, and limits the growth by assumption. A lack of deposition by the precursor alone, or a window's upper end, is therefore no sign that it's stable. In the other limit, if its carbon can also become graphite with no barrier, which may be too easy, the precursor alone first goes on depositing at 100 °C in rev-vdW-DF2. Only bare C atoms and chains become graphite, so any other fragments can jam the face, and delay that by over 100 K. At 100 °C in RPBE, where no growth is given, Ni starts to deposit within 200 more cycles, though perhaps not as the pure film. A functional was run so long at one temperature at most, so growth may start late at others too. Near or below the simulated amounts of C*, DFT's layers rebuild the face or react, so their saturation is unsure, and a real face may go on reacting."}, {"member": "Ni(PF3)4", "note": "None up to 923 K in rev-vdW-DF2, r²SCAN+rVV10, optB88-vdW and RPBE."}, {"member": "Ni(acac)2", "note": "None up to 923 K in rev-vdW-DF2, r²SCAN+rVV10, optB88-vdW and RPBE. As the precursor lands, a ligand already lets go of much of its hold on the metal, so its binding includes that, and its first barriers aren't those of the whole molecule. Whether a search finds such a form is partly chance, and can make similar precursors' binding differ by over 2 eV. The precursor's carbon has no sink in the model's main runs, so any that stays shuts the face, and limits the growth by assumption. A lack of deposition by the precursor alone, or a window's upper end, is therefore no sign that it's stable. In the other limit, if its carbon can also become graphite with no barrier, which may be too easy, the precursor alone still stops up to 650 °C in rev-vdW-DF2. Other residues, or fragments that don't reach bare C, can still shut the face, so that is no sign of stability either. In optB88-vdW the equations couldn't be integrated at some temperatures up to 400 °C, which count as giving no growth."}, {"member": "Ni(dmap)2", "note": "None up to 923 K in rev-vdW-DF2, r²SCAN+rVV10, optB88-vdW and RPBE. The cycles already deposit from 423 K in rev-vdW-DF2 (solid C), 473 K in r²SCAN+rVV10 (solid Al2O3), 448 K in optB88-vdW (solid C) and 448 K in RPBE (solid Al2O3), and only the favouring of that solid keeps this from counting. How much of it would form wasn't calculated. Any metal from the precursor by itself grows at this compound face's rates, though it would soon cover the face, so such growth may be false. As the precursor lands, a ligand already lets go of much of its hold on the metal, so its binding includes that, and its first barriers aren't those of the whole molecule. Whether a search finds such a form is partly chance, and can make similar precursors' binding differ by over 2 eV. The precursor's carbon has no sink in the model's main runs, so any that stays shuts the face, and limits the growth by assumption. A lack of deposition by the precursor alone, or a window's upper end, is therefore no sign that it's stable. In the other limit, if its carbon can also become graphite with no barrier, which may be too easy, the precursor alone first goes on depositing at 225 °C in rev-vdW-DF2. Only bare C atoms and chains become graphite, so any other fragments can jam the face, and delay that by over 100 K. At 125 °C in RPBE, where no growth is given, Ni starts to deposit within 200 more cycles, though perhaps not as the pure film. A functional was run so long at one temperature at most, so growth may start late at others too. In rev-vdW-DF2 at 150 to 200 and 400 °C a dose converts or removes nearly all of the main solid in the one layer within reach, so with a deeper reach it might go on. Near or below the simulated amounts of O*, DFT's layers rebuild the face or react, so their saturation is unsure, and a real face may go on reacting."}, {"member": "Ni(iPr-amd)2", "note": "None up to 923 K in rev-vdW-DF2, r²SCAN+rVV10, optB88-vdW and RPBE. The cycles already deposit from 473 K in rev-vdW-DF2 (solid C), 473 K in r²SCAN+rVV10 (solid AlN) and 473 K in optB88-vdW (solid C), and only the favouring of that solid keeps this from counting. How much of it would form wasn't calculated. As the precursor lands, a ligand already lets go of much of its hold on the metal, so its binding includes that, and its first barriers aren't those of the whole molecule. Whether a search finds such a form is partly chance, and can make similar precursors' binding differ by over 2 eV. The precursor's carbon has no sink in the model's main runs, so any that stays shuts the face, and limits the growth by assumption. A lack of deposition by the precursor alone, or a window's upper end, is therefore no sign that it's stable. In the other limit, if its carbon can also become graphite with no barrier, which may be too easy, the precursor alone still stops up to 650 °C in rev-vdW-DF2. Other residues, or fragments that don't reach bare C, can still shut the face, so that is no sign of stability either. At 175 and 250 to 300 °C in rev-vdW-DF2; 250 to 275 °C in optB88-vdW the cycles don't settle, but swing, and their mean is given. Such swings need the model's uniform layer, and may not be real. In rev-vdW-DF2 at 250 °C a dose converts or removes nearly all of the main solid in the one layer within reach, so with a deeper reach it might go on. Near or below the simulated amounts of N*, DFT's layers rebuild the face or react, so their saturation is unsure, and a real face may go on reacting."}, {"member": "Ni(iPr-dad)2", "note": "None up to 923 K in rev-vdW-DF2, r²SCAN+rVV10, optB88-vdW and RPBE. As the precursor lands, a ligand already lets go of much of its hold on the metal, so its binding includes that, and its first barriers aren't those of the whole molecule. Whether a search finds such a form is partly chance, and can make similar precursors' binding differ by over 2 eV. The precursor's carbon has no sink in the model's main runs, so any that stays shuts the face, and limits the growth by assumption. A lack of deposition by the precursor alone, or a window's upper end, is therefore no sign that it's stable. In the other limit, if its carbon can also become graphite with no barrier, which may be too easy, the precursor alone still stops up to 650 °C in rev-vdW-DF2. Other residues, or fragments that don't reach bare C, can still shut the face, so that is no sign of stability either."}, {"member": "Ni(tmeda)Cl2", "note": "None up to 923 K in rev-vdW-DF2 and r²SCAN+rVV10. The cycles already deposit from 448 K in rev-vdW-DF2 (solid C) and 473 K in r²SCAN+rVV10 (solid C), and only the favouring of that solid keeps this from counting. How much of it would form wasn't calculated. As the precursor lands, a ligand already lets go of much of its hold on the metal, so its binding includes that, and its first barriers aren't those of the whole molecule. Whether a search finds such a form is partly chance, and can make similar precursors' binding differ by over 2 eV. The precursor's carbon has no sink in the model's main runs, so any that stays shuts the face, and limits the growth by assumption. A lack of deposition by the precursor alone, or a window's upper end, is therefore no sign that it's stable. In the other limit, if its carbon can also become graphite with no barrier, which may be too easy, the precursor alone still stops up to 650 °C in rev-vdW-DF2. Other residues, or fragments that don't reach bare C, can still shut the face, so that is no sign of stability either. Each functional takes free Ni(tmeda)Cl2 at its own lowest spin, with 0 unpaired electrons in rev-vdW-DF2, but 2 in r²SCAN+rVV10 and 2 in RPBE. On the face they all began from rev-vdW-DF2's spin, so one that favours another may bind it too weakly, by up to several tenths of an eV. Growth counts as self-limited at 225 °C in r²SCAN+rVV10, but may not be saturated, since at up to 100 K less the deposit rises steeply with a longer dose. At 200 °C in rev-vdW-DF2 the cycles don't settle, but swing, and their mean is given. Such swings need the model's uniform layer, and may not be real. In rev-vdW-DF2 at 150 to 225 °C a dose converts or removes nearly all of the main solid in the one layer within reach, so with a deeper reach it might go on. Near or below the simulated amounts of C*, DFT's layers rebuild the face or react, so their saturation is unsure, and a real face may go on reacting.", "optB88-vdW": 448.0, "RPBE": 473.0}, {"member": "NiCl2", "note": "With shared crowding, none. At 175 °C rev-vdW-DF2 favours solid C after Al(C2H5)3, by 0.48 eV an atom. The model keeps such atoms on top, for another dose to remove, so a real film may be less pure, or that solid. For this halide the functionals may err downhill. rev-vdW-DF2's enthalpy of NiCl2(g) → Ni(s) + Cl2(g) at 25 °C is 0.29 eV, 63% under CCSD(T)'s 0.78 (which uses the metal's measured sublimation), and optB88-vdW's is near it. So their growth, above all by the precursor alone, may be false or begin too cold. Any metal from the precursor by itself grows at this compound face's rates, though it would soon cover the face, so such growth may be false. In rev-vdW-DF2 NiCl2's dose is over 10,000 times its vapour pressure at 50 to 275 °C, so it would probably just condense there. The model doesn't let it, so any growth there may be false. In rev-vdW-DF2 at 175 to 400 °C a dose converts or removes nearly all of the main solid in the one layer within reach, so with a deeper reach it might go on.", "rev-vdW-DF2": 423.0, "r²SCAN+rVV10": 473.0, "optB88-vdW": 448.0, "RPBE": 448.0}, {"member": "NiCp(NO)", "note": "None up to 923 K in rev-vdW-DF2, r²SCAN+rVV10, optB88-vdW and RPBE. Any metal from the precursor by itself grows at this compound face's rates, though it would soon cover the face, so such growth may be false. The precursor's carbon has no sink in the model's main runs, so any that stays shuts the face, and limits the growth by assumption. A lack of deposition by the precursor alone, or a window's upper end, is therefore no sign that it's stable. In the other limit, if its carbon can also become graphite with no barrier, which may be too easy, the precursor alone still stops up to 650 °C in rev-vdW-DF2. Other residues, or fragments that don't reach bare C, can still shut the face, so that is no sign of stability either."}, {"member": "NiCp2", "note": "None up to 923 K in rev-vdW-DF2, r²SCAN+rVV10, optB88-vdW and RPBE. The precursor's carbon has no sink in the model's main runs, so any that stays shuts the face, and limits the growth by assumption. A lack of deposition by the precursor alone, or a window's upper end, is therefore no sign that it's stable. In the other limit, if its carbon can also become graphite with no barrier, which may be too easy, the precursor alone first goes on depositing at 450 °C in rev-vdW-DF2. Only bare C atoms and chains become graphite, so any other fragments can jam the face, and delay that by over 100 K. "}], "agreement": {"margin": 25.0, "all methods but RPBE": {"on_each_member's_sign": {"agree": 1, "disagree": 0}, "on_each_pair's_order": {"agree": 0, "disagree": 0}}, "all methods": {"on_each_member's_sign": {"agree": 2, "disagree": 0}, "on_each_pair's_order": {"agree": 0, "disagree": 0, "too_close_to_tell": 1}}, "RPBE against optB88-vdW": {"on_each_member's_sign": {"agree": 2, "disagree": 0}, "on_each_pair's_order": {"agree": 0, "disagree": 0, "too_close_to_tell": 1}, "mean_difference": 12.5, "mean_absolute_difference_as_percent_of_the_mean_size": 2.8, "mean_absolute_difference_in_changes_between_members_as_percent_of_their_mean_size": null}}}, {"quantity": "the lowest temperature at which the precursor by itself goes on depositing its metal, or a carbide, nitride, oxide or phosphide of it, in K", "methods_and_checks": ["Our own mean-field simulations of thermal ALD on one face of the film, every 25 °C from 50 to 650 °C, with rate constants from plane-wave DFT: rev-vdW-DF2's structures and vibrations, and each functional's single points. Doses are 10 Pa of the precursor for 2 s and 100 Pa of each co-reactant for 10 s. optB88-vdW is close kin to rev-vdW-DF2, and RPBE has no dispersion, which can give a molecule a false barrier to landing. The model has only the film's own surface and buries free carbon only where a quantity says so, so it can miss the decomposition that ends a real window. It assumes that by-products never return, so that an uphill cycle can run, that a dose of Si or B limits itself, and that just one layer of a compound film can react in a cycle, and mixes freely. It also assumes that H and a co-reactant's own species don't crowd the precursor's, though in DFT's layers they do. Many windows rest on that, so a note gives rev-vdW-DF2's value with shared crowding where it differs. Each cycle has its own list of steps, whose choice can change a carbon-bearing precursor's growth hundreds of times, and decide whether there is any. A full layer can jam, since a step's products need their whole size in it, which can give a false lack of growth. Growth can be very sensitive to those sizes: making one residue 7% smaller cut one cycle's a hundredfold, and giving fragments that differ only in H their own sizes, in place of one, moved some onsets by over 200 K, in several functionals alike. Growth counts as the film's where it's near its composition, the precursor doesn't go on depositing with its residues, and no one foreign solid stays favoured, with over one atom a nm² of its foreign elements on the face, through all the doses (in unlimited growth, the precursor's) of the last cycle, or of most of the last ones where they swing. One usually is after some dose, so a real film may be impure. Growth doesn't count as self-limited where a longer dose of the precursor, or of a co-reactant with Al or Zn, was found to raise the deposit steeply, to several layers. All four functionals put every checked deposition from a halide, a carbonyl or RuO4 too far uphill, by about half of its enthalpy's mean size, so a lack of growth, or etching, may be false even where they agree. This model missed our pass mark against published processes (70% of each outcome right, and temperatures within 50 K, better than guessing their median and 75% in order). So did an earlier version, whose cases guided its changes. It ran at its own doses, on flat faces, and is fitted to no case, but wasn't built blind to any. Growth counted, self-limited or not, at any temperature that the paper tried, unless one foreign solid stayed favoured. The figures are rev-vdW-DF2's. Its new cases are too few for a pass. Of 6 processes that grew the metal, it grew it in 3, but all of those are just old cases with one more dose. In 6 that grew an oxide or a nitride, it grew no metal, but nothing else either. For 7 precursors, its temperatures of decomposition were a mean 219 K from the published ones (42% of the absolute temperature; +162 K with its sign), or 120 K (23%; +40 K) if their carbon can become graphite, against 85 K for guessing their median. Many of the published ones are only upper bounds, and one is disputed. On the old cases, which are no test of the changes, it grew the metal in 19 of the 24 that did (RPBE in 4, and rev-vdW-DF2 in 2 if every adsorbate crowds every other), and wrongly in 3 of the 11 that didn't. It was off by 78 K (16%; +58 K) in 18 lowest reported temperatures of growth, against 47 K for guessing, and by 267 K (50%; +255 K) in 8 of decomposition, or 126 K (24%; +37 K) with graphite, against 86 K. Temperatures outside 50 to 650 °C count as those ends, and without graphite 9 of the 15 precursors didn't decompose below 650 °C. Most of the processes that grew the metal burn the ligands of Ru, Rh or Ir, and none confirms the model's growth from a chloride, or of a silicide or an aluminide. The model also missed our pass mark on published processes for Co, Cu, Ni, Pt, W and four nitrides, with no silicide or aluminide among them. They were listed beforehand, but the model was then changed after runs on closely related cycles, and a few weren't calculated. In rev-vdW-DF2 it grew the metal in 13 of 15 that did (7 if every adsorbate crowds every other, and 4 in RPBE), though two of those were only a Cu precursor's own decomposition. The count stayed at 13 until more of nitrogen's steps were added, which made it 14, but that came after these results had been seen, so the gain is no test. It grew the metal in just 2 of 12 more that had been set aside as poorer tests. It grew a conducting nitride in 2 of 10 that did, and only from 450 °C. Of 28 that gave an oxide, another nitride or nothing, it wrongly grew the conductor in 11 (4 with that crowding), and nothing in 14. With O₂ or O₃ as the only co-reactant, all 12 processes of Co, Cu, Ni and W really gave oxides, but it gave the metal in 7. It was off by a mean 122 K (23% of the absolute temperature; +89 K with its sign) in 11 lowest reported temperatures of growth, most of all on the nitrides, against 79 K for guessing their median. In 11 temperatures of decomposition, many only bounds and none on Cu or Ni, it was off by 264 K (51%; +264 K), or 135 K (26%; +84 K) with graphite, against 66 K. Those figures count as 650 °C the 2 that didn't grow below that, and the 7 that didn't decompose (1 with graphite)."], "members": [{"member": "Ni(CH2CHCH2)2", "note": "With shared crowding, 648 K. Any metal from the precursor by itself grows at this compound face's rates, though it would soon cover the face, so such growth may be false. As the precursor lands, a ligand already lets go of much of its hold on the metal, so its binding includes that, and its first barriers aren't those of the whole molecule. Whether a search finds such a form is partly chance, and can make similar precursors' binding differ by over 2 eV. The precursor's carbon has no sink in the model's main runs, so any that stays shuts the face, and limits the growth by assumption. A lack of deposition by the precursor alone, or a window's upper end, is therefore no sign that it's stable. In the other limit, if its carbon can also become graphite with no barrier, which may be too easy, the precursor alone first goes on depositing at 375 °C in rev-vdW-DF2. Only bare C atoms and chains become graphite, so any other fragments can jam the face, and delay that by over 100 K. Near or below the simulated amounts of C*, DFT's layers rebuild the face or react, so their saturation is unsure, and a real face may go on reacting.", "rev-vdW-DF2": 773.0, "optB88-vdW": 798.0}, {"member": "Ni(CH2CHCH2)Cp", "note": "No temperature can be given in RPBE. Any metal from the precursor by itself grows at this compound face's rates, though it would soon cover the face, so such growth may be false. The precursor's carbon has no sink in the model's main runs, so any that stays shuts the face, and limits the growth by assumption. A lack of deposition by the precursor alone, or a window's upper end, is therefore no sign that it's stable. Only bare C atoms and chains become graphite, so any other fragments can jam the face, and delay that by over 100 K."}, {"member": "Ni(CO)4", "note": "No temperature can be given in RPBE. Perhaps lower in optB88-vdW. With shared crowding, 373 K. Any metal from the precursor by itself grows at this compound face's rates, though it would soon cover the face, so such growth may be false. The precursor's carbon has no sink in the model's main runs, so any that stays shuts the face, and limits the growth by assumption. A lack of deposition by the precursor alone, or a window's upper end, is therefore no sign that it's stable. In the other limit, if its carbon can also become graphite with no barrier, which may be too easy, the precursor alone first goes on depositing at 75 °C in rev-vdW-DF2. Only bare C atoms and chains become graphite, so any other fragments can jam the face, and delay that by over 100 K.", "rev-vdW-DF2": 348.0, "r²SCAN+rVV10": 398.0}, {"member": "Ni(EtCp)2", "note": "No temperature can be given in rev-vdW-DF2, r²SCAN+rVV10, optB88-vdW and RPBE. With shared crowding, 873 K. The precursor's carbon has no sink in the model's main runs, so any that stays shuts the face, and limits the growth by assumption. A lack of deposition by the precursor alone, or a window's upper end, is therefore no sign that it's stable. In the other limit, if its carbon can also become graphite with no barrier, which may be too easy, the precursor alone first goes on depositing at 400 °C in rev-vdW-DF2. Only bare C atoms and chains become graphite, so any other fragments can jam the face, and delay that by over 100 K."}, {"member": "Ni(Me-amd)2", "note": "No temperature can be given in r²SCAN+rVV10 and optB88-vdW. With shared crowding, none. Any metal from the precursor by itself grows at this compound face's rates, though it would soon cover the face, so such growth may be false. As the precursor lands, a ligand already lets go of much of its hold on the metal, so its binding includes that, and its first barriers aren't those of the whole molecule. Whether a search finds such a form is partly chance, and can make similar precursors' binding differ by over 2 eV. The precursor's carbon has no sink in the model's main runs, so any that stays shuts the face, and limits the growth by assumption. A lack of deposition by the precursor alone, or a window's upper end, is therefore no sign that it's stable. In the other limit, if its carbon can also become graphite with no barrier, which may be too easy, the precursor alone first goes on depositing at 100 °C in rev-vdW-DF2. Only bare C atoms and chains become graphite, so any other fragments can jam the face, and delay that by over 100 K. Near or below the simulated amounts of C*, DFT's layers rebuild the face or react, so their saturation is unsure, and a real face may go on reacting.", "rev-vdW-DF2": 373.0, "RPBE": 373.0}, {"member": "Ni(PF3)4", "note": "None up to 923 K in rev-vdW-DF2, r²SCAN+rVV10, optB88-vdW and RPBE."}, {"member": "Ni(acac)2", "note": "No temperature can be given in rev-vdW-DF2, r²SCAN+rVV10, optB88-vdW and RPBE. As the precursor lands, a ligand already lets go of much of its hold on the metal, so its binding includes that, and its first barriers aren't those of the whole molecule. Whether a search finds such a form is partly chance, and can make similar precursors' binding differ by over 2 eV. The precursor's carbon has no sink in the model's main runs, so any that stays shuts the face, and limits the growth by assumption. A lack of deposition by the precursor alone, or a window's upper end, is therefore no sign that it's stable. In the other limit, if its carbon can also become graphite with no barrier, which may be too easy, the precursor alone still stops up to 650 °C in rev-vdW-DF2. Other residues, or fragments that don't reach bare C, can still shut the face, so that is no sign of stability either. In optB88-vdW the equations couldn't be integrated at some temperatures up to 400 °C, which count as giving no growth."}, {"member": "Ni(dmap)2", "note": "Any metal from the precursor by itself grows at this compound face's rates, though it would soon cover the face, so such growth may be false. As the precursor lands, a ligand already lets go of much of its hold on the metal, so its binding includes that, and its first barriers aren't those of the whole molecule. Whether a search finds such a form is partly chance, and can make similar precursors' binding differ by over 2 eV. The precursor's carbon has no sink in the model's main runs, so any that stays shuts the face, and limits the growth by assumption. A lack of deposition by the precursor alone, or a window's upper end, is therefore no sign that it's stable. In the other limit, if its carbon can also become graphite with no barrier, which may be too easy, the precursor alone first goes on depositing at 225 °C in rev-vdW-DF2. Only bare C atoms and chains become graphite, so any other fragments can jam the face, and delay that by over 100 K. Near or below the simulated amounts of O*, DFT's layers rebuild the face or react, so their saturation is unsure, and a real face may go on reacting.", "rev-vdW-DF2": 523.0, "r²SCAN+rVV10": 798.0, "optB88-vdW": 673.0, "RPBE": 473.0}, {"member": "Ni(iPr-amd)2", "note": "No temperature can be given in rev-vdW-DF2, r²SCAN+rVV10, optB88-vdW and RPBE. As the precursor lands, a ligand already lets go of much of its hold on the metal, so its binding includes that, and its first barriers aren't those of the whole molecule. Whether a search finds such a form is partly chance, and can make similar precursors' binding differ by over 2 eV. The precursor's carbon has no sink in the model's main runs, so any that stays shuts the face, and limits the growth by assumption. A lack of deposition by the precursor alone, or a window's upper end, is therefore no sign that it's stable. In the other limit, if its carbon can also become graphite with no barrier, which may be too easy, the precursor alone still stops up to 650 °C in rev-vdW-DF2. Other residues, or fragments that don't reach bare C, can still shut the face, so that is no sign of stability either. Near or below the simulated amounts of N*, DFT's layers rebuild the face or react, so their saturation is unsure, and a real face may go on reacting."}, {"member": "Ni(iPr-dad)2", "note": "No temperature can be given in rev-vdW-DF2, r²SCAN+rVV10, optB88-vdW and RPBE. As the precursor lands, a ligand already lets go of much of its hold on the metal, so its binding includes that, and its first barriers aren't those of the whole molecule. Whether a search finds such a form is partly chance, and can make similar precursors' binding differ by over 2 eV. The precursor's carbon has no sink in the model's main runs, so any that stays shuts the face, and limits the growth by assumption. A lack of deposition by the precursor alone, or a window's upper end, is therefore no sign that it's stable. In the other limit, if its carbon can also become graphite with no barrier, which may be too easy, the precursor alone still stops up to 650 °C in rev-vdW-DF2. Other residues, or fragments that don't reach bare C, can still shut the face, so that is no sign of stability either."}, {"member": "Ni(tmeda)Cl2", "note": "No temperature can be given in rev-vdW-DF2, r²SCAN+rVV10, optB88-vdW and RPBE. As the precursor lands, a ligand already lets go of much of its hold on the metal, so its binding includes that, and its first barriers aren't those of the whole molecule. Whether a search finds such a form is partly chance, and can make similar precursors' binding differ by over 2 eV. The precursor's carbon has no sink in the model's main runs, so any that stays shuts the face, and limits the growth by assumption. A lack of deposition by the precursor alone, or a window's upper end, is therefore no sign that it's stable. In the other limit, if its carbon can also become graphite with no barrier, which may be too easy, the precursor alone still stops up to 650 °C in rev-vdW-DF2. Other residues, or fragments that don't reach bare C, can still shut the face, so that is no sign of stability either. Each functional takes free Ni(tmeda)Cl2 at its own lowest spin, with 0 unpaired electrons in rev-vdW-DF2, but 2 in r²SCAN+rVV10 and 2 in RPBE. On the face they all began from rev-vdW-DF2's spin, so one that favours another may bind it too weakly, by up to several tenths of an eV. Near or below the simulated amounts of C*, DFT's layers rebuild the face or react, so their saturation is unsure, and a real face may go on reacting."}, {"member": "NiCl2", "note": "For this halide the functionals may err downhill. rev-vdW-DF2's enthalpy of NiCl2(g) → Ni(s) + Cl2(g) at 25 °C is 0.29 eV, 63% under CCSD(T)'s 0.78 (which uses the metal's measured sublimation), and optB88-vdW's is near it. So their growth, above all by the precursor alone, may be false or begin too cold. Any metal from the precursor by itself grows at this compound face's rates, though it would soon cover the face, so such growth may be false. In rev-vdW-DF2 NiCl2's dose is over 10,000 times its vapour pressure at 50 to 275 °C, so it would probably just condense there. The model doesn't let it, so any growth there may be false.", "rev-vdW-DF2": 473.0, "r²SCAN+rVV10": 923.0, "optB88-vdW": 573.0, "RPBE": 898.0}, {"member": "NiCp(NO)", "note": "No temperature can be given in rev-vdW-DF2, r²SCAN+rVV10 and optB88-vdW. Any metal from the precursor by itself grows at this compound face's rates, though it would soon cover the face, so such growth may be false. The precursor's carbon has no sink in the model's main runs, so any that stays shuts the face, and limits the growth by assumption. A lack of deposition by the precursor alone, or a window's upper end, is therefore no sign that it's stable. In the other limit, if its carbon can also become graphite with no barrier, which may be too easy, the precursor alone still stops up to 650 °C in rev-vdW-DF2. Other residues, or fragments that don't reach bare C, can still shut the face, so that is no sign of stability either.", "RPBE": 923.0}, {"member": "NiCp2", "note": "No temperature can be given in rev-vdW-DF2, r²SCAN+rVV10, optB88-vdW and RPBE. The precursor's carbon has no sink in the model's main runs, so any that stays shuts the face, and limits the growth by assumption. A lack of deposition by the precursor alone, or a window's upper end, is therefore no sign that it's stable. In the other limit, if its carbon can also become graphite with no barrier, which may be too easy, the precursor alone first goes on depositing at 450 °C in rev-vdW-DF2. Only bare C atoms and chains become graphite, so any other fragments can jam the face, and delay that by over 100 K."}]}, {"quantity": "the lowest temperature at which one dose of the precursor by itself leaves a C atom a nm² in broken ligands, in K", "methods_and_checks": ["Our own mean-field simulations of thermal ALD on one face of the film, every 25 °C from 50 to 650 °C, with rate constants from plane-wave DFT: rev-vdW-DF2's structures and vibrations, and each functional's single points. Doses are 10 Pa of the precursor for 2 s and 100 Pa of each co-reactant for 10 s. optB88-vdW is close kin to rev-vdW-DF2, and RPBE has no dispersion, which can give a molecule a false barrier to landing. The model has only the film's own surface and buries free carbon only where a quantity says so, so it can miss the decomposition that ends a real window. It assumes that by-products never return, so that an uphill cycle can run, that a dose of Si or B limits itself, and that just one layer of a compound film can react in a cycle, and mixes freely. It also assumes that H and a co-reactant's own species don't crowd the precursor's, though in DFT's layers they do. Many windows rest on that, so a note gives rev-vdW-DF2's value with shared crowding where it differs. Each cycle has its own list of steps, whose choice can change a carbon-bearing precursor's growth hundreds of times, and decide whether there is any. A full layer can jam, since a step's products need their whole size in it, which can give a false lack of growth. Growth can be very sensitive to those sizes: making one residue 7% smaller cut one cycle's a hundredfold, and giving fragments that differ only in H their own sizes, in place of one, moved some onsets by over 200 K, in several functionals alike. Growth counts as the film's where it's near its composition, the precursor doesn't go on depositing with its residues, and no one foreign solid stays favoured, with over one atom a nm² of its foreign elements on the face, through all the doses (in unlimited growth, the precursor's) of the last cycle, or of most of the last ones where they swing. One usually is after some dose, so a real film may be impure. Growth doesn't count as self-limited where a longer dose of the precursor, or of a co-reactant with Al or Zn, was found to raise the deposit steeply, to several layers. All four functionals put every checked deposition from a halide, a carbonyl or RuO4 too far uphill, by about half of its enthalpy's mean size, so a lack of growth, or etching, may be false even where they agree. This model missed our pass mark against published processes (70% of each outcome right, and temperatures within 50 K, better than guessing their median and 75% in order). So did an earlier version, whose cases guided its changes. It ran at its own doses, on flat faces, and is fitted to no case, but wasn't built blind to any. Growth counted, self-limited or not, at any temperature that the paper tried, unless one foreign solid stayed favoured. The figures are rev-vdW-DF2's. Its new cases are too few for a pass. Of 6 processes that grew the metal, it grew it in 3, but all of those are just old cases with one more dose. In 6 that grew an oxide or a nitride, it grew no metal, but nothing else either. For 7 precursors, its temperatures of decomposition were a mean 219 K from the published ones (42% of the absolute temperature; +162 K with its sign), or 120 K (23%; +40 K) if their carbon can become graphite, against 85 K for guessing their median. Many of the published ones are only upper bounds, and one is disputed. On the old cases, which are no test of the changes, it grew the metal in 19 of the 24 that did (RPBE in 4, and rev-vdW-DF2 in 2 if every adsorbate crowds every other), and wrongly in 3 of the 11 that didn't. It was off by 78 K (16%; +58 K) in 18 lowest reported temperatures of growth, against 47 K for guessing, and by 267 K (50%; +255 K) in 8 of decomposition, or 126 K (24%; +37 K) with graphite, against 86 K. Temperatures outside 50 to 650 °C count as those ends, and without graphite 9 of the 15 precursors didn't decompose below 650 °C. Most of the processes that grew the metal burn the ligands of Ru, Rh or Ir, and none confirms the model's growth from a chloride, or of a silicide or an aluminide. The model also missed our pass mark on published processes for Co, Cu, Ni, Pt, W and four nitrides, with no silicide or aluminide among them. They were listed beforehand, but the model was then changed after runs on closely related cycles, and a few weren't calculated. In rev-vdW-DF2 it grew the metal in 13 of 15 that did (7 if every adsorbate crowds every other, and 4 in RPBE), though two of those were only a Cu precursor's own decomposition. The count stayed at 13 until more of nitrogen's steps were added, which made it 14, but that came after these results had been seen, so the gain is no test. It grew the metal in just 2 of 12 more that had been set aside as poorer tests. It grew a conducting nitride in 2 of 10 that did, and only from 450 °C. Of 28 that gave an oxide, another nitride or nothing, it wrongly grew the conductor in 11 (4 with that crowding), and nothing in 14. With O₂ or O₃ as the only co-reactant, all 12 processes of Co, Cu, Ni and W really gave oxides, but it gave the metal in 7. It was off by a mean 122 K (23% of the absolute temperature; +89 K with its sign) in 11 lowest reported temperatures of growth, most of all on the nitrides, against 79 K for guessing their median. In 11 temperatures of decomposition, many only bounds and none on Cu or Ni, it was off by 264 K (51%; +264 K), or 135 K (26%; +84 K) with graphite, against 66 K. Those figures count as 650 °C the 2 that didn't grow below that, and the 7 that didn't decompose (1 with graphite)."], "members": [{"member": "Ni(CH2CHCH2)2", "note": "Perhaps lower in rev-vdW-DF2, r²SCAN+rVV10 and optB88-vdW. Any metal from the precursor by itself grows at this compound face's rates, though it would soon cover the face, so such growth may be false. As the precursor lands, a ligand already lets go of much of its hold on the metal, so its binding includes that, and its first barriers aren't those of the whole molecule. Whether a search finds such a form is partly chance, and can make similar precursors' binding differ by over 2 eV. The precursor's carbon has no sink in the model's main runs, so any that stays shuts the face, and limits the growth by assumption. A lack of deposition by the precursor alone, or a window's upper end, is therefore no sign that it's stable. In the other limit, if its carbon can also become graphite with no barrier, which may be too easy, the precursor alone first goes on depositing at 375 °C in rev-vdW-DF2. Only bare C atoms and chains become graphite, so any other fragments can jam the face, and delay that by over 100 K. Near or below the simulated amounts of C*, DFT's layers rebuild the face or react, so their saturation is unsure, and a real face may go on reacting.", "RPBE": 373.0}, {"member": "Ni(CH2CHCH2)Cp", "note": "Perhaps lower in rev-vdW-DF2, r²SCAN+rVV10, optB88-vdW and RPBE. Any metal from the precursor by itself grows at this compound face's rates, though it would soon cover the face, so such growth may be false. The precursor's carbon has no sink in the model's main runs, so any that stays shuts the face, and limits the growth by assumption. A lack of deposition by the precursor alone, or a window's upper end, is therefore no sign that it's stable. Only bare C atoms and chains become graphite, so any other fragments can jam the face, and delay that by over 100 K."}, {"member": "Ni(CO)4", "note": "None up to 923 K in RPBE. Any metal from the precursor by itself grows at this compound face's rates, though it would soon cover the face, so such growth may be false. The precursor's carbon has no sink in the model's main runs, so any that stays shuts the face, and limits the growth by assumption. A lack of deposition by the precursor alone, or a window's upper end, is therefore no sign that it's stable. In the other limit, if its carbon can also become graphite with no barrier, which may be too easy, the precursor alone first goes on depositing at 75 °C in rev-vdW-DF2. Only bare C atoms and chains become graphite, so any other fragments can jam the face, and delay that by over 100 K.", "rev-vdW-DF2": 398.0, "r²SCAN+rVV10": 473.0, "optB88-vdW": 348.0}, {"member": "Ni(EtCp)2", "note": "None up to 923 K in RPBE. Perhaps lower in rev-vdW-DF2 and optB88-vdW. The precursor's carbon has no sink in the model's main runs, so any that stays shuts the face, and limits the growth by assumption. A lack of deposition by the precursor alone, or a window's upper end, is therefore no sign that it's stable. In the other limit, if its carbon can also become graphite with no barrier, which may be too easy, the precursor alone first goes on depositing at 400 °C in rev-vdW-DF2. Only bare C atoms and chains become graphite, so any other fragments can jam the face, and delay that by over 100 K.", "r²SCAN+rVV10": 348.0}, {"member": "Ni(Me-amd)2", "note": "Perhaps lower in rev-vdW-DF2, r²SCAN+rVV10, optB88-vdW and RPBE. Any metal from the precursor by itself grows at this compound face's rates, though it would soon cover the face, so such growth may be false. As the precursor lands, a ligand already lets go of much of its hold on the metal, so its binding includes that, and its first barriers aren't those of the whole molecule. Whether a search finds such a form is partly chance, and can make similar precursors' binding differ by over 2 eV. The precursor's carbon has no sink in the model's main runs, so any that stays shuts the face, and limits the growth by assumption. A lack of deposition by the precursor alone, or a window's upper end, is therefore no sign that it's stable. In the other limit, if its carbon can also become graphite with no barrier, which may be too easy, the precursor alone first goes on depositing at 100 °C in rev-vdW-DF2. Only bare C atoms and chains become graphite, so any other fragments can jam the face, and delay that by over 100 K. Near or below the simulated amounts of C*, DFT's layers rebuild the face or react, so their saturation is unsure, and a real face may go on reacting."}, {"member": "Ni(acac)2", "note": "Perhaps lower in rev-vdW-DF2, r²SCAN+rVV10, optB88-vdW and RPBE. As the precursor lands, a ligand already lets go of much of its hold on the metal, so its binding includes that, and its first barriers aren't those of the whole molecule. Whether a search finds such a form is partly chance, and can make similar precursors' binding differ by over 2 eV. The precursor's carbon has no sink in the model's main runs, so any that stays shuts the face, and limits the growth by assumption. A lack of deposition by the precursor alone, or a window's upper end, is therefore no sign that it's stable. In the other limit, if its carbon can also become graphite with no barrier, which may be too easy, the precursor alone still stops up to 650 °C in rev-vdW-DF2. Other residues, or fragments that don't reach bare C, can still shut the face, so that is no sign of stability either. In optB88-vdW the equations couldn't be integrated at some temperatures up to 400 °C, which count as giving no growth."}, {"member": "Ni(dmap)2", "note": "None up to 923 K in RPBE. Any metal from the precursor by itself grows at this compound face's rates, though it would soon cover the face, so such growth may be false. As the precursor lands, a ligand already lets go of much of its hold on the metal, so its binding includes that, and its first barriers aren't those of the whole molecule. Whether a search finds such a form is partly chance, and can make similar precursors' binding differ by over 2 eV. The precursor's carbon has no sink in the model's main runs, so any that stays shuts the face, and limits the growth by assumption. A lack of deposition by the precursor alone, or a window's upper end, is therefore no sign that it's stable. In the other limit, if its carbon can also become graphite with no barrier, which may be too easy, the precursor alone first goes on depositing at 225 °C in rev-vdW-DF2. Only bare C atoms and chains become graphite, so any other fragments can jam the face, and delay that by over 100 K. Near or below the simulated amounts of O*, DFT's layers rebuild the face or react, so their saturation is unsure, and a real face may go on reacting.", "rev-vdW-DF2": 473.0, "r²SCAN+rVV10": 473.0, "optB88-vdW": 473.0}, {"member": "Ni(iPr-amd)2", "note": "Perhaps lower in optB88-vdW and RPBE. As the precursor lands, a ligand already lets go of much of its hold on the metal, so its binding includes that, and its first barriers aren't those of the whole molecule. Whether a search finds such a form is partly chance, and can make similar precursors' binding differ by over 2 eV. The precursor's carbon has no sink in the model's main runs, so any that stays shuts the face, and limits the growth by assumption. A lack of deposition by the precursor alone, or a window's upper end, is therefore no sign that it's stable. In the other limit, if its carbon can also become graphite with no barrier, which may be too easy, the precursor alone still stops up to 650 °C in rev-vdW-DF2. Other residues, or fragments that don't reach bare C, can still shut the face, so that is no sign of stability either. Near or below the simulated amounts of N*, DFT's layers rebuild the face or react, so their saturation is unsure, and a real face may go on reacting.", "rev-vdW-DF2": 348.0, "r²SCAN+rVV10": 398.0}, {"member": "Ni(iPr-dad)2", "note": "None up to 923 K in RPBE. Perhaps lower in optB88-vdW. As the precursor lands, a ligand already lets go of much of its hold on the metal, so its binding includes that, and its first barriers aren't those of the whole molecule. Whether a search finds such a form is partly chance, and can make similar precursors' binding differ by over 2 eV. The precursor's carbon has no sink in the model's main runs, so any that stays shuts the face, and limits the growth by assumption. A lack of deposition by the precursor alone, or a window's upper end, is therefore no sign that it's stable. In the other limit, if its carbon can also become graphite with no barrier, which may be too easy, the precursor alone still stops up to 650 °C in rev-vdW-DF2. Other residues, or fragments that don't reach bare C, can still shut the face, so that is no sign of stability either.", "rev-vdW-DF2": 348.0, "r²SCAN+rVV10": 348.0}, {"member": "Ni(tmeda)Cl2", "note": "None up to 923 K in rev-vdW-DF2, r²SCAN+rVV10, optB88-vdW and RPBE. As the precursor lands, a ligand already lets go of much of its hold on the metal, so its binding includes that, and its first barriers aren't those of the whole molecule. Whether a search finds such a form is partly chance, and can make similar precursors' binding differ by over 2 eV. The precursor's carbon has no sink in the model's main runs, so any that stays shuts the face, and limits the growth by assumption. A lack of deposition by the precursor alone, or a window's upper end, is therefore no sign that it's stable. In the other limit, if its carbon can also become graphite with no barrier, which may be too easy, the precursor alone still stops up to 650 °C in rev-vdW-DF2. Other residues, or fragments that don't reach bare C, can still shut the face, so that is no sign of stability either. Each functional takes free Ni(tmeda)Cl2 at its own lowest spin, with 0 unpaired electrons in rev-vdW-DF2, but 2 in r²SCAN+rVV10 and 2 in RPBE. On the face they all began from rev-vdW-DF2's spin, so one that favours another may bind it too weakly, by up to several tenths of an eV. Near or below the simulated amounts of C*, DFT's layers rebuild the face or react, so their saturation is unsure, and a real face may go on reacting."}, {"member": "NiCp(NO)", "note": "Any metal from the precursor by itself grows at this compound face's rates, though it would soon cover the face, so such growth may be false. The precursor's carbon has no sink in the model's main runs, so any that stays shuts the face, and limits the growth by assumption. A lack of deposition by the precursor alone, or a window's upper end, is therefore no sign that it's stable. In the other limit, if its carbon can also become graphite with no barrier, which may be too easy, the precursor alone still stops up to 650 °C in rev-vdW-DF2. Other residues, or fragments that don't reach bare C, can still shut the face, so that is no sign of stability either.", "r²SCAN+rVV10": 548.0, "optB88-vdW": 523.0, "RPBE": 548.0}, {"member": "NiCp2", "note": "None up to 923 K in RPBE. The precursor's carbon has no sink in the model's main runs, so any that stays shuts the face, and limits the growth by assumption. A lack of deposition by the precursor alone, or a window's upper end, is therefore no sign that it's stable. In the other limit, if its carbon can also become graphite with no barrier, which may be too easy, the precursor alone first goes on depositing at 450 °C in rev-vdW-DF2. Only bare C atoms and chains become graphite, so any other fragments can jam the face, and delay that by over 100 K."}]}, {"quantity": "the lowest temperature at which the precursor by itself goes on depositing if its carbon can also become graphite with no barrier, in K", "methods_and_checks": ["Our own mean-field simulations of thermal ALD on one face of the film, every 25 °C from 50 to 650 °C, with rate constants from plane-wave DFT: rev-vdW-DF2's structures and vibrations, and each functional's single points. Doses are 10 Pa of the precursor for 2 s and 100 Pa of each co-reactant for 10 s. optB88-vdW is close kin to rev-vdW-DF2, and RPBE has no dispersion, which can give a molecule a false barrier to landing. The model has only the film's own surface and buries free carbon only where a quantity says so, so it can miss the decomposition that ends a real window. It assumes that by-products never return, so that an uphill cycle can run, that a dose of Si or B limits itself, and that just one layer of a compound film can react in a cycle, and mixes freely. It also assumes that H and a co-reactant's own species don't crowd the precursor's, though in DFT's layers they do. Many windows rest on that, so a note gives rev-vdW-DF2's value with shared crowding where it differs. Each cycle has its own list of steps, whose choice can change a carbon-bearing precursor's growth hundreds of times, and decide whether there is any. A full layer can jam, since a step's products need their whole size in it, which can give a false lack of growth. Growth can be very sensitive to those sizes: making one residue 7% smaller cut one cycle's a hundredfold, and giving fragments that differ only in H their own sizes, in place of one, moved some onsets by over 200 K, in several functionals alike. Growth counts as the film's where it's near its composition, the precursor doesn't go on depositing with its residues, and no one foreign solid stays favoured, with over one atom a nm² of its foreign elements on the face, through all the doses (in unlimited growth, the precursor's) of the last cycle, or of most of the last ones where they swing. One usually is after some dose, so a real film may be impure. Growth doesn't count as self-limited where a longer dose of the precursor, or of a co-reactant with Al or Zn, was found to raise the deposit steeply, to several layers. All four functionals put every checked deposition from a halide, a carbonyl or RuO4 too far uphill, by about half of its enthalpy's mean size, so a lack of growth, or etching, may be false even where they agree. This model missed our pass mark against published processes (70% of each outcome right, and temperatures within 50 K, better than guessing their median and 75% in order). So did an earlier version, whose cases guided its changes. It ran at its own doses, on flat faces, and is fitted to no case, but wasn't built blind to any. Growth counted, self-limited or not, at any temperature that the paper tried, unless one foreign solid stayed favoured. The figures are rev-vdW-DF2's. Its new cases are too few for a pass. Of 6 processes that grew the metal, it grew it in 3, but all of those are just old cases with one more dose. In 6 that grew an oxide or a nitride, it grew no metal, but nothing else either. For 7 precursors, its temperatures of decomposition were a mean 219 K from the published ones (42% of the absolute temperature; +162 K with its sign), or 120 K (23%; +40 K) if their carbon can become graphite, against 85 K for guessing their median. Many of the published ones are only upper bounds, and one is disputed. On the old cases, which are no test of the changes, it grew the metal in 19 of the 24 that did (RPBE in 4, and rev-vdW-DF2 in 2 if every adsorbate crowds every other), and wrongly in 3 of the 11 that didn't. It was off by 78 K (16%; +58 K) in 18 lowest reported temperatures of growth, against 47 K for guessing, and by 267 K (50%; +255 K) in 8 of decomposition, or 126 K (24%; +37 K) with graphite, against 86 K. Temperatures outside 50 to 650 °C count as those ends, and without graphite 9 of the 15 precursors didn't decompose below 650 °C. Most of the processes that grew the metal burn the ligands of Ru, Rh or Ir, and none confirms the model's growth from a chloride, or of a silicide or an aluminide. The model also missed our pass mark on published processes for Co, Cu, Ni, Pt, W and four nitrides, with no silicide or aluminide among them. They were listed beforehand, but the model was then changed after runs on closely related cycles, and a few weren't calculated. In rev-vdW-DF2 it grew the metal in 13 of 15 that did (7 if every adsorbate crowds every other, and 4 in RPBE), though two of those were only a Cu precursor's own decomposition. The count stayed at 13 until more of nitrogen's steps were added, which made it 14, but that came after these results had been seen, so the gain is no test. It grew the metal in just 2 of 12 more that had been set aside as poorer tests. It grew a conducting nitride in 2 of 10 that did, and only from 450 °C. Of 28 that gave an oxide, another nitride or nothing, it wrongly grew the conductor in 11 (4 with that crowding), and nothing in 14. With O₂ or O₃ as the only co-reactant, all 12 processes of Co, Cu, Ni and W really gave oxides, but it gave the metal in 7. It was off by a mean 122 K (23% of the absolute temperature; +89 K with its sign) in 11 lowest reported temperatures of growth, most of all on the nitrides, against 79 K for guessing their median. In 11 temperatures of decomposition, many only bounds and none on Cu or Ni, it was off by 264 K (51%; +264 K), or 135 K (26%; +84 K) with graphite, against 66 K. Those figures count as 650 °C the 2 that didn't grow below that, and the 7 that didn't decompose (1 with graphite)."], "members": [{"member": "Ni(CH2CHCH2)2", "note": "Any metal from the precursor by itself grows at this compound face's rates, though it would soon cover the face, so such growth may be false. As the precursor lands, a ligand already lets go of much of its hold on the metal, so its binding includes that, and its first barriers aren't those of the whole molecule. Whether a search finds such a form is partly chance, and can make similar precursors' binding differ by over 2 eV. The precursor's carbon has no sink in the model's main runs, so any that stays shuts the face, and limits the growth by assumption. A lack of deposition by the precursor alone, or a window's upper end, is therefore no sign that it's stable. In the other limit, if its carbon can also become graphite with no barrier, which may be too easy, the precursor alone first goes on depositing at 375 °C in rev-vdW-DF2. Only bare C atoms and chains become graphite, so any other fragments can jam the face, and delay that by over 100 K. Near or below the simulated amounts of C*, DFT's layers rebuild the face or react, so their saturation is unsure, and a real face may go on reacting.", "rev-vdW-DF2": 648.0, "r²SCAN+rVV10": 698.0, "optB88-vdW": 673.0, "RPBE": 673.0}, {"member": "Ni(CH2CHCH2)Cp", "note": "With shared crowding, 798 K. Any metal from the precursor by itself grows at this compound face's rates, though it would soon cover the face, so such growth may be false. The precursor's carbon has no sink in the model's main runs, so any that stays shuts the face, and limits the growth by assumption. A lack of deposition by the precursor alone, or a window's upper end, is therefore no sign that it's stable. Only bare C atoms and chains become graphite, so any other fragments can jam the face, and delay that by over 100 K."}, {"member": "Ni(CO)4", "note": "No temperature can be given in RPBE. Perhaps lower in optB88-vdW. With shared crowding, 373 K. Any metal from the precursor by itself grows at this compound face's rates, though it would soon cover the face, so such growth may be false. The precursor's carbon has no sink in the model's main runs, so any that stays shuts the face, and limits the growth by assumption. A lack of deposition by the precursor alone, or a window's upper end, is therefore no sign that it's stable. In the other limit, if its carbon can also become graphite with no barrier, which may be too easy, the precursor alone first goes on depositing at 75 °C in rev-vdW-DF2. Only bare C atoms and chains become graphite, so any other fragments can jam the face, and delay that by over 100 K.", "rev-vdW-DF2": 348.0, "r²SCAN+rVV10": 423.0}, {"member": "Ni(EtCp)2", "note": "No temperature can be given in RPBE. With shared crowding, none. The precursor's carbon has no sink in the model's main runs, so any that stays shuts the face, and limits the growth by assumption. A lack of deposition by the precursor alone, or a window's upper end, is therefore no sign that it's stable. In the other limit, if its carbon can also become graphite with no barrier, which may be too easy, the precursor alone first goes on depositing at 400 °C in rev-vdW-DF2. Only bare C atoms and chains become graphite, so any other fragments can jam the face, and delay that by over 100 K.", "rev-vdW-DF2": 673.0, "r²SCAN+rVV10": 723.0, "optB88-vdW": 673.0}, {"member": "Ni(Me-amd)2", "note": "No temperature can be given in r²SCAN+rVV10 and optB88-vdW. With shared crowding, none. Any metal from the precursor by itself grows at this compound face's rates, though it would soon cover the face, so such growth may be false. As the precursor lands, a ligand already lets go of much of its hold on the metal, so its binding includes that, and its first barriers aren't those of the whole molecule. Whether a search finds such a form is partly chance, and can make similar precursors' binding differ by over 2 eV. The precursor's carbon has no sink in the model's main runs, so any that stays shuts the face, and limits the growth by assumption. A lack of deposition by the precursor alone, or a window's upper end, is therefore no sign that it's stable. In the other limit, if its carbon can also become graphite with no barrier, which may be too easy, the precursor alone first goes on depositing at 100 °C in rev-vdW-DF2. Only bare C atoms and chains become graphite, so any other fragments can jam the face, and delay that by over 100 K. Near or below the simulated amounts of C*, DFT's layers rebuild the face or react, so their saturation is unsure, and a real face may go on reacting.", "rev-vdW-DF2": 373.0, "RPBE": 373.0}, {"member": "Ni(acac)2", "note": "No temperature can be given in rev-vdW-DF2, r²SCAN+rVV10, optB88-vdW and RPBE. As the precursor lands, a ligand already lets go of much of its hold on the metal, so its binding includes that, and its first barriers aren't those of the whole molecule. Whether a search finds such a form is partly chance, and can make similar precursors' binding differ by over 2 eV. The precursor's carbon has no sink in the model's main runs, so any that stays shuts the face, and limits the growth by assumption. A lack of deposition by the precursor alone, or a window's upper end, is therefore no sign that it's stable. In the other limit, if its carbon can also become graphite with no barrier, which may be too easy, the precursor alone still stops up to 650 °C in rev-vdW-DF2. Other residues, or fragments that don't reach bare C, can still shut the face, so that is no sign of stability either. In optB88-vdW the equations couldn't be integrated at some temperatures up to 400 °C, which count as giving no growth."}, {"member": "Ni(dmap)2", "note": "With shared crowding, 523 K. Any metal from the precursor by itself grows at this compound face's rates, though it would soon cover the face, so such growth may be false. As the precursor lands, a ligand already lets go of much of its hold on the metal, so its binding includes that, and its first barriers aren't those of the whole molecule. Whether a search finds such a form is partly chance, and can make similar precursors' binding differ by over 2 eV. The precursor's carbon has no sink in the model's main runs, so any that stays shuts the face, and limits the growth by assumption. A lack of deposition by the precursor alone, or a window's upper end, is therefore no sign that it's stable. In the other limit, if its carbon can also become graphite with no barrier, which may be too easy, the precursor alone first goes on depositing at 225 °C in rev-vdW-DF2. Only bare C atoms and chains become graphite, so any other fragments can jam the face, and delay that by over 100 K. Near or below the simulated amounts of O*, DFT's layers rebuild the face or react, so their saturation is unsure, and a real face may go on reacting.", "r²SCAN+rVV10": 523.0, "RPBE": 473.0}, {"member": "Ni(iPr-amd)2", "note": "No temperature can be given in rev-vdW-DF2, r²SCAN+rVV10, optB88-vdW and RPBE. As the precursor lands, a ligand already lets go of much of its hold on the metal, so its binding includes that, and its first barriers aren't those of the whole molecule. Whether a search finds such a form is partly chance, and can make similar precursors' binding differ by over 2 eV. The precursor's carbon has no sink in the model's main runs, so any that stays shuts the face, and limits the growth by assumption. A lack of deposition by the precursor alone, or a window's upper end, is therefore no sign that it's stable. In the other limit, if its carbon can also become graphite with no barrier, which may be too easy, the precursor alone still stops up to 650 °C in rev-vdW-DF2. Other residues, or fragments that don't reach bare C, can still shut the face, so that is no sign of stability either. Near or below the simulated amounts of N*, DFT's layers rebuild the face or react, so their saturation is unsure, and a real face may go on reacting."}, {"member": "Ni(iPr-dad)2", "note": "No temperature can be given in rev-vdW-DF2, r²SCAN+rVV10, optB88-vdW and RPBE. As the precursor lands, a ligand already lets go of much of its hold on the metal, so its binding includes that, and its first barriers aren't those of the whole molecule. Whether a search finds such a form is partly chance, and can make similar precursors' binding differ by over 2 eV. The precursor's carbon has no sink in the model's main runs, so any that stays shuts the face, and limits the growth by assumption. A lack of deposition by the precursor alone, or a window's upper end, is therefore no sign that it's stable. In the other limit, if its carbon can also become graphite with no barrier, which may be too easy, the precursor alone still stops up to 650 °C in rev-vdW-DF2. Other residues, or fragments that don't reach bare C, can still shut the face, so that is no sign of stability either."}, {"member": "Ni(tmeda)Cl2", "note": "No temperature can be given in rev-vdW-DF2, r²SCAN+rVV10, optB88-vdW and RPBE. As the precursor lands, a ligand already lets go of much of its hold on the metal, so its binding includes that, and its first barriers aren't those of the whole molecule. Whether a search finds such a form is partly chance, and can make similar precursors' binding differ by over 2 eV. The precursor's carbon has no sink in the model's main runs, so any that stays shuts the face, and limits the growth by assumption. A lack of deposition by the precursor alone, or a window's upper end, is therefore no sign that it's stable. In the other limit, if its carbon can also become graphite with no barrier, which may be too easy, the precursor alone still stops up to 650 °C in rev-vdW-DF2. Other residues, or fragments that don't reach bare C, can still shut the face, so that is no sign of stability either. Each functional takes free Ni(tmeda)Cl2 at its own lowest spin, with 0 unpaired electrons in rev-vdW-DF2, but 2 in r²SCAN+rVV10 and 2 in RPBE. On the face they all began from rev-vdW-DF2's spin, so one that favours another may bind it too weakly, by up to several tenths of an eV. Near or below the simulated amounts of C*, DFT's layers rebuild the face or react, so their saturation is unsure, and a real face may go on reacting."}, {"member": "NiCp(NO)", "note": "No temperature can be given in rev-vdW-DF2, r²SCAN+rVV10, optB88-vdW and RPBE. Any metal from the precursor by itself grows at this compound face's rates, though it would soon cover the face, so such growth may be false. The precursor's carbon has no sink in the model's main runs, so any that stays shuts the face, and limits the growth by assumption. A lack of deposition by the precursor alone, or a window's upper end, is therefore no sign that it's stable. In the other limit, if its carbon can also become graphite with no barrier, which may be too easy, the precursor alone still stops up to 650 °C in rev-vdW-DF2. Other residues, or fragments that don't reach bare C, can still shut the face, so that is no sign of stability either."}, {"member": "NiCp2", "note": "No temperature can be given in RPBE. With shared crowding, 773 K. The precursor's carbon has no sink in the model's main runs, so any that stays shuts the face, and limits the growth by assumption. A lack of deposition by the precursor alone, or a window's upper end, is therefore no sign that it's stable. In the other limit, if its carbon can also become graphite with no barrier, which may be too easy, the precursor alone first goes on depositing at 450 °C in rev-vdW-DF2. Only bare C atoms and chains become graphite, so any other fragments can jam the face, and delay that by over 100 K.", "rev-vdW-DF2": 723.0, "optB88-vdW": 698.0}]}, {"quantity": "the width of the film's window of self-limited growth up to 400 °C, in K (25 for each temperature in it)", "methods_and_checks": ["Our own mean-field simulations of thermal ALD on one face of the film, every 25 °C from 50 to 650 °C, with rate constants from plane-wave DFT: rev-vdW-DF2's structures and vibrations, and each functional's single points. Doses are 10 Pa of the precursor for 2 s and 100 Pa of each co-reactant for 10 s. optB88-vdW is close kin to rev-vdW-DF2, and RPBE has no dispersion, which can give a molecule a false barrier to landing. The model has only the film's own surface and buries free carbon only where a quantity says so, so it can miss the decomposition that ends a real window. It assumes that by-products never return, so that an uphill cycle can run, that a dose of Si or B limits itself, and that just one layer of a compound film can react in a cycle, and mixes freely. It also assumes that H and a co-reactant's own species don't crowd the precursor's, though in DFT's layers they do. Many windows rest on that, so a note gives rev-vdW-DF2's value with shared crowding where it differs. Each cycle has its own list of steps, whose choice can change a carbon-bearing precursor's growth hundreds of times, and decide whether there is any. A full layer can jam, since a step's products need their whole size in it, which can give a false lack of growth. Growth can be very sensitive to those sizes: making one residue 7% smaller cut one cycle's a hundredfold, and giving fragments that differ only in H their own sizes, in place of one, moved some onsets by over 200 K, in several functionals alike. Growth counts as the film's where it's near its composition, the precursor doesn't go on depositing with its residues, and no one foreign solid stays favoured, with over one atom a nm² of its foreign elements on the face, through all the doses (in unlimited growth, the precursor's) of the last cycle, or of most of the last ones where they swing. One usually is after some dose, so a real film may be impure. Growth doesn't count as self-limited where a longer dose of the precursor, or of a co-reactant with Al or Zn, was found to raise the deposit steeply, to several layers. All four functionals put every checked deposition from a halide, a carbonyl or RuO4 too far uphill, by about half of its enthalpy's mean size, so a lack of growth, or etching, may be false even where they agree. This model missed our pass mark against published processes (70% of each outcome right, and temperatures within 50 K, better than guessing their median and 75% in order). So did an earlier version, whose cases guided its changes. It ran at its own doses, on flat faces, and is fitted to no case, but wasn't built blind to any. Growth counted, self-limited or not, at any temperature that the paper tried, unless one foreign solid stayed favoured. The figures are rev-vdW-DF2's. Its new cases are too few for a pass. Of 6 processes that grew the metal, it grew it in 3, but all of those are just old cases with one more dose. In 6 that grew an oxide or a nitride, it grew no metal, but nothing else either. For 7 precursors, its temperatures of decomposition were a mean 219 K from the published ones (42% of the absolute temperature; +162 K with its sign), or 120 K (23%; +40 K) if their carbon can become graphite, against 85 K for guessing their median. Many of the published ones are only upper bounds, and one is disputed. On the old cases, which are no test of the changes, it grew the metal in 19 of the 24 that did (RPBE in 4, and rev-vdW-DF2 in 2 if every adsorbate crowds every other), and wrongly in 3 of the 11 that didn't. It was off by 78 K (16%; +58 K) in 18 lowest reported temperatures of growth, against 47 K for guessing, and by 267 K (50%; +255 K) in 8 of decomposition, or 126 K (24%; +37 K) with graphite, against 86 K. Temperatures outside 50 to 650 °C count as those ends, and without graphite 9 of the 15 precursors didn't decompose below 650 °C. Most of the processes that grew the metal burn the ligands of Ru, Rh or Ir, and none confirms the model's growth from a chloride, or of a silicide or an aluminide. The model also missed our pass mark on published processes for Co, Cu, Ni, Pt, W and four nitrides, with no silicide or aluminide among them. They were listed beforehand, but the model was then changed after runs on closely related cycles, and a few weren't calculated. In rev-vdW-DF2 it grew the metal in 13 of 15 that did (7 if every adsorbate crowds every other, and 4 in RPBE), though two of those were only a Cu precursor's own decomposition. The count stayed at 13 until more of nitrogen's steps were added, which made it 14, but that came after these results had been seen, so the gain is no test. It grew the metal in just 2 of 12 more that had been set aside as poorer tests. It grew a conducting nitride in 2 of 10 that did, and only from 450 °C. Of 28 that gave an oxide, another nitride or nothing, it wrongly grew the conductor in 11 (4 with that crowding), and nothing in 14. With O₂ or O₃ as the only co-reactant, all 12 processes of Co, Cu, Ni and W really gave oxides, but it gave the metal in 7. It was off by a mean 122 K (23% of the absolute temperature; +89 K with its sign) in 11 lowest reported temperatures of growth, most of all on the nitrides, against 79 K for guessing their median. In 11 temperatures of decomposition, many only bounds and none on Cu or Ni, it was off by 264 K (51%; +264 K), or 135 K (26%; +84 K) with graphite, against 66 K. Those figures count as 650 °C the 2 that didn't grow below that, and the 7 that didn't decompose (1 with graphite)."], "members": [{"member": "Ni(CH2CHCH2)2", "note": "Any metal from the precursor by itself grows at this compound face's rates, though it would soon cover the face, so such growth may be false. As the precursor lands, a ligand already lets go of much of its hold on the metal, so its binding includes that, and its first barriers aren't those of the whole molecule. Whether a search finds such a form is partly chance, and can make similar precursors' binding differ by over 2 eV. The precursor's carbon has no sink in the model's main runs, so any that stays shuts the face, and limits the growth by assumption. A lack of deposition by the precursor alone, or a window's upper end, is therefore no sign that it's stable. In the other limit, if its carbon can also become graphite with no barrier, which may be too easy, the precursor alone first goes on depositing at 375 °C in rev-vdW-DF2. Only bare C atoms and chains become graphite, so any other fragments can jam the face, and delay that by over 100 K. Near or below the simulated amounts of C*, DFT's layers rebuild the face or react, so their saturation is unsure, and a real face may go on reacting.", "rev-vdW-DF2": 0.0, "r²SCAN+rVV10": 0.0, "optB88-vdW": 0.0, "RPBE": 0.0}, {"member": "Ni(CH2CHCH2)Cp", "note": "Any metal from the precursor by itself grows at this compound face's rates, though it would soon cover the face, so such growth may be false. The precursor's carbon has no sink in the model's main runs, so any that stays shuts the face, and limits the growth by assumption. A lack of deposition by the precursor alone, or a window's upper end, is therefore no sign that it's stable. Only bare C atoms and chains become graphite, so any other fragments can jam the face, and delay that by over 100 K.", "rev-vdW-DF2": 0.0, "r²SCAN+rVV10": 0.0, "optB88-vdW": 0.0, "RPBE": 0.0}, {"member": "Ni(CO)4", "note": "Any metal from the precursor by itself grows at this compound face's rates, though it would soon cover the face, so such growth may be false. The precursor's carbon has no sink in the model's main runs, so any that stays shuts the face, and limits the growth by assumption. A lack of deposition by the precursor alone, or a window's upper end, is therefore no sign that it's stable. In the other limit, if its carbon can also become graphite with no barrier, which may be too easy, the precursor alone first goes on depositing at 75 °C in rev-vdW-DF2. Only bare C atoms and chains become graphite, so any other fragments can jam the face, and delay that by over 100 K.", "rev-vdW-DF2": 0.0, "r²SCAN+rVV10": 0.0, "optB88-vdW": 0.0, "RPBE": 0.0}, {"member": "Ni(EtCp)2", "note": "The precursor's carbon has no sink in the model's main runs, so any that stays shuts the face, and limits the growth by assumption. A lack of deposition by the precursor alone, or a window's upper end, is therefore no sign that it's stable. In the other limit, if its carbon can also become graphite with no barrier, which may be too easy, the precursor alone first goes on depositing at 400 °C in rev-vdW-DF2. Only bare C atoms and chains become graphite, so any other fragments can jam the face, and delay that by over 100 K.", "rev-vdW-DF2": 0.0, "r²SCAN+rVV10": 0.0, "optB88-vdW": 0.0, "RPBE": 0.0}, {"member": "Ni(Me-amd)2", "note": "Any metal from the precursor by itself grows at this compound face's rates, though it would soon cover the face, so such growth may be false. As the precursor lands, a ligand already lets go of much of its hold on the metal, so its binding includes that, and its first barriers aren't those of the whole molecule. Whether a search finds such a form is partly chance, and can make similar precursors' binding differ by over 2 eV. The precursor's carbon has no sink in the model's main runs, so any that stays shuts the face, and limits the growth by assumption. A lack of deposition by the precursor alone, or a window's upper end, is therefore no sign that it's stable. In the other limit, if its carbon can also become graphite with no barrier, which may be too easy, the precursor alone first goes on depositing at 100 °C in rev-vdW-DF2. Only bare C atoms and chains become graphite, so any other fragments can jam the face, and delay that by over 100 K. At 100 °C in RPBE, where no growth is given, Ni starts to deposit within 200 more cycles, though perhaps not as the pure film. A functional was run so long at one temperature at most, so growth may start late at others too. Near or below the simulated amounts of C*, DFT's layers rebuild the face or react, so their saturation is unsure, and a real face may go on reacting.", "rev-vdW-DF2": 0.0, "r²SCAN+rVV10": 0.0, "optB88-vdW": 0.0, "RPBE": 0.0}, {"member": "Ni(PF3)4", "rev-vdW-DF2": 0.0, "r²SCAN+rVV10": 0.0, "optB88-vdW": 0.0, "RPBE": 0.0}, {"member": "Ni(acac)2", "note": "As the precursor lands, a ligand already lets go of much of its hold on the metal, so its binding includes that, and its first barriers aren't those of the whole molecule. Whether a search finds such a form is partly chance, and can make similar precursors' binding differ by over 2 eV. The precursor's carbon has no sink in the model's main runs, so any that stays shuts the face, and limits the growth by assumption. A lack of deposition by the precursor alone, or a window's upper end, is therefore no sign that it's stable. In the other limit, if its carbon can also become graphite with no barrier, which may be too easy, the precursor alone still stops up to 650 °C in rev-vdW-DF2. Other residues, or fragments that don't reach bare C, can still shut the face, so that is no sign of stability either. In optB88-vdW the equations couldn't be integrated at some temperatures up to 400 °C, which count as giving no growth.", "rev-vdW-DF2": 0.0, "r²SCAN+rVV10": 0.0, "optB88-vdW": 0.0, "RPBE": 0.0}, {"member": "Ni(dmap)2", "note": "Any metal from the precursor by itself grows at this compound face's rates, though it would soon cover the face, so such growth may be false. As the precursor lands, a ligand already lets go of much of its hold on the metal, so its binding includes that, and its first barriers aren't those of the whole molecule. Whether a search finds such a form is partly chance, and can make similar precursors' binding differ by over 2 eV. The precursor's carbon has no sink in the model's main runs, so any that stays shuts the face, and limits the growth by assumption. A lack of deposition by the precursor alone, or a window's upper end, is therefore no sign that it's stable. In the other limit, if its carbon can also become graphite with no barrier, which may be too easy, the precursor alone first goes on depositing at 225 °C in rev-vdW-DF2. Only bare C atoms and chains become graphite, so any other fragments can jam the face, and delay that by over 100 K. At 125 °C in RPBE, where no growth is given, Ni starts to deposit within 200 more cycles, though perhaps not as the pure film. A functional was run so long at one temperature at most, so growth may start late at others too. In rev-vdW-DF2 at 150 to 200 and 400 °C a dose converts or removes nearly all of the main solid in the one layer within reach, so with a deeper reach it might go on. Near or below the simulated amounts of O*, DFT's layers rebuild the face or react, so their saturation is unsure, and a real face may go on reacting.", "rev-vdW-DF2": 0.0, "r²SCAN+rVV10": 0.0, "optB88-vdW": 0.0, "RPBE": 0.0}, {"member": "Ni(iPr-amd)2", "note": "As the precursor lands, a ligand already lets go of much of its hold on the metal, so its binding includes that, and its first barriers aren't those of the whole molecule. Whether a search finds such a form is partly chance, and can make similar precursors' binding differ by over 2 eV. The precursor's carbon has no sink in the model's main runs, so any that stays shuts the face, and limits the growth by assumption. A lack of deposition by the precursor alone, or a window's upper end, is therefore no sign that it's stable. In the other limit, if its carbon can also become graphite with no barrier, which may be too easy, the precursor alone still stops up to 650 °C in rev-vdW-DF2. Other residues, or fragments that don't reach bare C, can still shut the face, so that is no sign of stability either. At 175 and 250 to 300 °C in rev-vdW-DF2; 250 to 275 °C in optB88-vdW the cycles don't settle, but swing, and their mean is given. Such swings need the model's uniform layer, and may not be real. In rev-vdW-DF2 at 250 °C a dose converts or removes nearly all of the main solid in the one layer within reach, so with a deeper reach it might go on. Near or below the simulated amounts of N*, DFT's layers rebuild the face or react, so their saturation is unsure, and a real face may go on reacting.", "rev-vdW-DF2": 0.0, "r²SCAN+rVV10": 0.0, "optB88-vdW": 0.0, "RPBE": 0.0}, {"member": "Ni(iPr-dad)2", "note": "As the precursor lands, a ligand already lets go of much of its hold on the metal, so its binding includes that, and its first barriers aren't those of the whole molecule. Whether a search finds such a form is partly chance, and can make similar precursors' binding differ by over 2 eV. The precursor's carbon has no sink in the model's main runs, so any that stays shuts the face, and limits the growth by assumption. A lack of deposition by the precursor alone, or a window's upper end, is therefore no sign that it's stable. In the other limit, if its carbon can also become graphite with no barrier, which may be too easy, the precursor alone still stops up to 650 °C in rev-vdW-DF2. Other residues, or fragments that don't reach bare C, can still shut the face, so that is no sign of stability either.", "rev-vdW-DF2": 0.0, "r²SCAN+rVV10": 0.0, "optB88-vdW": 0.0, "RPBE": 0.0}, {"member": "Ni(tmeda)Cl2", "note": "As the precursor lands, a ligand already lets go of much of its hold on the metal, so its binding includes that, and its first barriers aren't those of the whole molecule. Whether a search finds such a form is partly chance, and can make similar precursors' binding differ by over 2 eV. The precursor's carbon has no sink in the model's main runs, so any that stays shuts the face, and limits the growth by assumption. A lack of deposition by the precursor alone, or a window's upper end, is therefore no sign that it's stable. In the other limit, if its carbon can also become graphite with no barrier, which may be too easy, the precursor alone still stops up to 650 °C in rev-vdW-DF2. Other residues, or fragments that don't reach bare C, can still shut the face, so that is no sign of stability either. Each functional takes free Ni(tmeda)Cl2 at its own lowest spin, with 0 unpaired electrons in rev-vdW-DF2, but 2 in r²SCAN+rVV10 and 2 in RPBE. On the face they all began from rev-vdW-DF2's spin, so one that favours another may bind it too weakly, by up to several tenths of an eV. Growth counts as self-limited at 225 °C in r²SCAN+rVV10, but may not be saturated, since at up to 100 K less the deposit rises steeply with a longer dose. At 200 °C in rev-vdW-DF2 the cycles don't settle, but swing, and their mean is given. Such swings need the model's uniform layer, and may not be real. In rev-vdW-DF2 at 150 to 225 °C a dose converts or removes nearly all of the main solid in the one layer within reach, so with a deeper reach it might go on. Near or below the simulated amounts of C*, DFT's layers rebuild the face or react, so their saturation is unsure, and a real face may go on reacting.", "rev-vdW-DF2": 0.0, "r²SCAN+rVV10": 0.0, "optB88-vdW": 0.0, "RPBE": 0.0}, {"member": "NiCl2", "note": "For this halide the functionals may err downhill. rev-vdW-DF2's enthalpy of NiCl2(g) → Ni(s) + Cl2(g) at 25 °C is 0.29 eV, 63% under CCSD(T)'s 0.78 (which uses the metal's measured sublimation), and optB88-vdW's is near it. So their growth, above all by the precursor alone, may be false or begin too cold. Any metal from the precursor by itself grows at this compound face's rates, though it would soon cover the face, so such growth may be false. In rev-vdW-DF2 NiCl2's dose is over 10,000 times its vapour pressure at 50 to 275 °C, so it would probably just condense there. The model doesn't let it, so any growth there may be false. In rev-vdW-DF2 at 175 to 400 °C a dose converts or removes nearly all of the main solid in the one layer within reach, so with a deeper reach it might go on.", "rev-vdW-DF2": 0.0, "r²SCAN+rVV10": 0.0, "optB88-vdW": 0.0, "RPBE": 0.0}, {"member": "NiCp(NO)", "note": "Any metal from the precursor by itself grows at this compound face's rates, though it would soon cover the face, so such growth may be false. The precursor's carbon has no sink in the model's main runs, so any that stays shuts the face, and limits the growth by assumption. A lack of deposition by the precursor alone, or a window's upper end, is therefore no sign that it's stable. In the other limit, if its carbon can also become graphite with no barrier, which may be too easy, the precursor alone still stops up to 650 °C in rev-vdW-DF2. Other residues, or fragments that don't reach bare C, can still shut the face, so that is no sign of stability either.", "rev-vdW-DF2": 0.0, "r²SCAN+rVV10": 0.0, "optB88-vdW": 0.0, "RPBE": 0.0}, {"member": "NiCp2", "note": "The precursor's carbon has no sink in the model's main runs, so any that stays shuts the face, and limits the growth by assumption. A lack of deposition by the precursor alone, or a window's upper end, is therefore no sign that it's stable. In the other limit, if its carbon can also become graphite with no barrier, which may be too easy, the precursor alone first goes on depositing at 450 °C in rev-vdW-DF2. Only bare C atoms and chains become graphite, so any other fragments can jam the face, and delay that by over 100 K. ", "rev-vdW-DF2": 0.0, "r²SCAN+rVV10": 0.0, "optB88-vdW": 0.0, "RPBE": 0.0}], "agreement": {"margin": 25.0, "all methods but RPBE": {"on_each_member's_sign": {"agree": 0, "disagree": 0, "too_close_to_tell": 14}, "on_each_pair's_order": {"agree": 0, "disagree": 0, "too_close_to_tell": 91}}, "all methods": {"on_each_member's_sign": {"agree": 0, "disagree": 0, "too_close_to_tell": 14}, "on_each_pair's_order": {"agree": 0, "disagree": 0, "too_close_to_tell": 91}}, "r²SCAN+rVV10 against rev-vdW-DF2": {"on_each_member's_sign": {"agree": 0, "disagree": 0, "too_close_to_tell": 14}, "on_each_pair's_order": {"agree": 0, "disagree": 0, "too_close_to_tell": 91}, "mean_difference": 0.0, "mean_absolute_difference_as_percent_of_the_mean_size": null, "mean_absolute_difference_in_changes_between_members_as_percent_of_their_mean_size": null}, "optB88-vdW against rev-vdW-DF2": {"on_each_member's_sign": {"agree": 0, "disagree": 0, "too_close_to_tell": 14}, "on_each_pair's_order": {"agree": 0, "disagree": 0, "too_close_to_tell": 91}, "mean_difference": 0.0, "mean_absolute_difference_as_percent_of_the_mean_size": null, "mean_absolute_difference_in_changes_between_members_as_percent_of_their_mean_size": null}, "RPBE against rev-vdW-DF2": {"on_each_member's_sign": {"agree": 0, "disagree": 0, "too_close_to_tell": 14}, "on_each_pair's_order": {"agree": 0, "disagree": 0, "too_close_to_tell": 91}, "mean_difference": 0.0, "mean_absolute_difference_as_percent_of_the_mean_size": null, "mean_absolute_difference_in_changes_between_members_as_percent_of_their_mean_size": null}}}]}